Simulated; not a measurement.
{"formula": "PbOsO4", "space_group": "Cmcm", "property": "magnetic ground state among collinear orders", "method": {"name": "r²SCAN", "program": "dft", "known_error": "On oxides and halides that come out as metals without a U in our tests, it told rightly whether a magnet has a net moment or is an antiferromagnet in 25 of 44, and gave moments to 32 of 38 that have no magnetic order. Its competing phases and elements may have used any of our builds. Put on one zero, their energies agreed within 0.13 meV per atom in nine of ten, but about one magnetic run in fifty ended in another state."}, "notes": ["The values leave out spin–orbit coupling."], "structure": {"cell": {"a": 3.813, "b": 14.837, "c": 5.723}, "sites": [["Pb", "4c", 0, 0.318, 0.25], ["Os", "4c", 0, 0.0831, 0.25], ["O", "4a", 0, 0, 0], ["O", "4c", 0, 0.5828, 0.25], ["O", "8f", 0, 0.178, 0.0282]], "relaxed_in": "r²SCAN", "starting_structure": "a guess, made by putting other elements into another crystal's structure, and relaxing or resizing it with learned potentials"}, "values": {"magnetic_order": "none", "kind_of_order_is_decided_in_this_method": true, "net_moment_μB_per_formula_unit": 0.0}, "ground_state": {"method": "r²SCAN", "program": "dft", "energy_above_hull_meV_per_atom": 0}, "notes_on_the_results": {"notes": ["The crystal's relaxation began in space group P2_1/c with 24 atoms in the primitive cell, and ended within 0.03 Å of the higher symmetry of space group Cmcm.", "Weak moments appear on a coarse mesh of k-points, but not on the finest."]}}